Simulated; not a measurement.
{"property": "how strain changes a point defect's energies", "host": "wurtzite ZnO", "formula": "ZnO", "defect": "Ag on a site of Zn paired with a vacancy of Zn", "symbol": "Ag_Zn–v_Zn", "method": "Plane-wave PAW DFT, in a supercell of 300 sites with one k-point at Γ, Gaussian smearing of 0.01 eV and no symmetry, at 0 K and without vibrations, dispersion or spin–orbit coupling. Each charge starts from its own lowest site, structure and spin, which a search of many sites, rebonded shapes and random moves had found in r²SCAN and HSE06, without strain and with an older build. HSE06 relaxed the atoms to 0.005 eV/Å without strain, and to 0.01 at each strain of the series. DD-r²SCAN, r²SCAN and HSEsol each moved the atoms again, without strain. Each method has its own lattice and elastic constants, and its cutoff's middle is 510 eV in HSE06, 570 eV in DD-r²SCAN, 570 eV in r²SCAN and 570 eV in HSEsol. DD-r²SCAN is a dielectric-dependent global hybrid on r²SCAN, whose 23.1% of exact exchange is the inverse of r²SCAN's optical permittivity. Each relaxed cell was searched for lower electronic states, with an open shell's net spin held. A strained one starts from the unstrained structure and magnetic order, so another form may come lower under strain. Dipoles come from the stress less the perfect supercell's, averaged over the defect's own symmetry. Charged formation energies have Kumagai and Oba's correction, with r²SCAN's static permittivity and its slope in the strain. Their dipoles take the band edge's own slope, in place of the program's estimated offset.", "known_error": "Against measurements, and as a share of their mean size, HSE06 missed the volumes of 12 dopants in Si, Ge, GaAs and diamond by 20% on average, the pressure shifts of 16 levels in Si, Ge, GaAs and InP by 19%, and the traceless dipoles of 6 defects in Si and diamond by 26%, with every clear sign right. Most of those levels' shifts are largely the band's own. No other host was checked, and so no oxide or nitride.", "definitions": "Strain and stress are positive in tension. The conventional cell's a lies along x and its b in the plane of x and y, and tensors are listed as xx, yy, zz, yz, xz and xy. The elastic dipole is minus the formation energy's slope in the strain, with the atoms' chemical potentials fixed. The relaxation volume is that energy's slope in the pressure, where 1 Å³ is 6.24 meV/GPa. It's the crystal's change of volume at a fixed number of sites. An atom's listed neighbours are only its nearest, and may leave out bonds that are over about a tenth longer. So these volumes and the series leave out the new site that a vacancy's atom may take elsewhere, which its formation volume and enthalpy would include. A charged defect's values depend on where its electrons go, and have the Fermi level tied to the valence band's top unless they name the conduction band. Where a strain splits either edge, dipoles and slopes take its mean, while the series takes the highest valence state and the lowest conduction one. Under biaxial strain the crystal is a film on the named plane with a free face, and under uniaxial stress a bar along the named direction with free sides, both by linear elasticity. Slopes are for the printed orientation under each equivalent plane or direction. The series takes at each sign the one that lowers the energy most, as if the defect could turn. Each charge is oriented and turned by itself, so the difference of two charges' printed slopes needn't be a level's. The values hold only for the printed form and its copies under the host's symmetry. Any form on an unlike site or along an unlike bond (basal instead of along c, or the reverse) wasn't strained, though it can lie close in energy and have slopes of the other sign.", "notes": ["By the search it can also take the charge -3 and +1, at which it wasn't strained.", "r²SCAN has no value for the charge 0, since its spin was shared out differently."], "host_crystal": {"space_group": "P6_3mc", "a_b_c_Å": {"HSE06": [3.249, 3.249, 5.221], "DD-r²SCAN": [3.226, 3.226, 5.176], "r²SCAN": [3.236, 3.236, 5.211], "HSEsol": [3.215, 3.215, 5.167]}, "volume_per_atom_Å3": {"HSE06": 11.94, "DD-r²SCAN": 11.66, "r²SCAN": 11.81, "HSEsol": 11.57}, "bulk_modulus_GPa": {"HSE06": 145, "DD-r²SCAN": 158, "r²SCAN": 150, "HSEsol": 158}, "elastic_constants_in_HSE06_GPa": {"C11": 213, "C12": 121, "C13": 105, "C33": 219, "C44": 43, "C66": 46}, "band_gap_eV": {"HSE06": 2.52, "DD-r²SCAN": 3.41, "r²SCAN": 1.26, "HSEsol": 2.48}, "gap_under_pressure_meV_per_GPa": {"HSE06": 16.1, "DD-r²SCAN": 15.4, "r²SCAN": 10.3, "HSEsol": 14.6}, "dipole_to_add_per_unit_charge_for_the_conduction_band_in_HSE06_eV": [1.6, 1.6, 3.6, 0.0, 0.0, 0.0]}, "states": [{"charge": 0, "net_spin_μB": 1, "structure_in_HSE06": {"point_group_within_0.04_Å": "m", "in_words": "One Ag has 2 O at 1.89 to 1.98 Å and 2 O at 2.30 Å, and lies 0.65 Å from a site of Zn, which in the perfect crystal has 4 neighbours at a mean 1.98 Å. A site of Zn, which in the perfect crystal has 4 neighbours at a mean 1.98 Å, is empty, with 2 O at 2.06 Å, 1 O at 2.27 Å and 1 O at 2.49 Å from its middle. The host's other largest moves are O by 0.55 Å. The largest moments, in μB, are 0.84 on O.", "nearest_atoms_Å": ["Ag 0.00 -0.70 -1.08", "O 0.00 -1.72 0.52", "O 0.00 0.84 -2.31", "O -1.70 1.61 0.37", "O 1.70 1.61 0.37", "O 0.00 0.66 3.35", "O -1.61 -2.01 -2.06", "O 1.61 -2.01 -2.07"]}, "Bader_charges_and_volumes_in_HSE06": "Ag +1.17 e and 15.8 Å³; the perfect host's O -1.31 e and 13.4 Å³; the perfect host's Zn +1.31 e and 10.4 Å³", "elastic_dipole_eV": {"HSE06": [6.2, 2.8, 3.3, -4.5, 0.0, 0.0], "DD-r²SCAN": [5.1, 1.2, 2.2, -5.2, 0.0, 0.0], "HSEsol": [5.0, 1.1, 2.1, -4.9, 0.0, 0.0]}, "relaxation_volume_Å3": {"HSE06": 4.5, "DD-r²SCAN": 2.8, "HSEsol": 2.8}, "slopes_of_the_formation_energy": {"meV_per_%_of_biaxial_strain": {"(0 0 1)": {"HSE06": -59, "DD-r²SCAN": -40, "HSEsol": -40}}, "meV_per_%_of_strain_under_uniaxial_stress": {"[1 0 0]": {"HSE06": -41, "DD-r²SCAN": -39, "HSEsol": -39}, "[1 1 0], [0 1 0]": {"HSE06": -4, "DD-r²SCAN": 3, "HSEsol": 3}}}}, {"charge": -1, "net_spin_μB": 0, "structure_in_HSE06": {"point_group_within_0.1_Å": "m", "in_words": "One Ag has 2 O at 1.89 to 1.98 Å and 2 O at 2.29 Å, and lies 0.62 Å from a site of Zn, which in the perfect crystal has 4 neighbours at a mean 1.98 Å. A site of Zn, which in the perfect crystal has 4 neighbours at a mean 1.98 Å, is empty, with 2 O at 2.11 Å, 1 O at 2.30 Å and 1 O at 2.56 Å from its middle. The host's other largest moves are O by 0.60 Å and O by 0.32 Å.", "nearest_atoms_Å": ["Ag 0.00 -0.71 -1.10", "O 0.00 -1.77 0.46", "O 0.00 0.85 -2.32", "O -1.73 1.64 0.34", "O 1.73 1.64 0.34", "O -1.61 -2.01 -2.07", "O 1.61 -2.01 -2.07", "O 0.00 0.67 3.40"]}, "Bader_charges_and_volumes_in_HSE06": "Ag +1.17 e and 16.0 Å³", "elastic_dipole_eV": {"HSE06": [4.6, 1.1, 2.1, -4.8, 0.0, 0.0], "DD-r²SCAN": [3.3, -0.6, 0.8, -5.4, 0.0, 0.0], "r²SCAN": [2.4, -1.3, 0.2, -4.8, 0.0, 0.0], "HSEsol": [3.5, -0.4, 1.0, -5.2, 0.0, 0.0]}, "relaxation_volume_Å3": {"HSE06": 2.9, "DD-r²SCAN": 1.2, "r²SCAN": 0.5, "HSEsol": 1.4}, "relaxation_volume_with_the_Fermi_level_at_the_conduction_band_Å3": {"HSE06": 0.3, "DD-r²SCAN": -1.3, "r²SCAN": -1.2, "HSEsol": -1.0}, "slopes_of_the_formation_energy": {"meV_per_%_of_biaxial_strain": {"(0 0 1)": {"HSE06": -36, "DD-r²SCAN": -19, "r²SCAN": -9, "HSEsol": -21}}, "meV_per_%_of_strain_under_uniaxial_stress": {"[1 0 0]": {"HSE06": -35, "DD-r²SCAN": -34, "r²SCAN": -30, "HSEsol": -35}, "[1 1 0], [0 1 0]": {"HSE06": 2, "DD-r²SCAN": 9, "r²SCAN": 11, "HSEsol": 9}}}}, {"charge": -2, "net_spin_μB": 1, "structure_in_HSE06": {"point_group_within_0.04_Å": "m", "in_words": "One Ag has 2 O at 1.98 to 2.08 Å, and lies 0.58 Å from a site of Zn, which in the perfect crystal has 4 neighbours at a mean 1.98 Å. A site of Zn, which in the perfect crystal has 4 neighbours at a mean 1.98 Å, is empty, with 2 O at 2.19 Å and 2 O at 2.34 to 2.36 Å from its middle. The host's other largest moves are O by 0.46 Å, O by 0.37 Å and O by 0.32 Å. The largest moments, in μB, are 0.45 on Ag and 0.25 on O.", "nearest_atoms_Å": ["Ag 0.00 -0.72 -1.11", "O 0.00 -1.58 0.67", "O 0.00 0.97 -2.33", "O -1.79 1.73 0.36", "O 1.79 1.73 0.36", "O 0.00 0.69 3.47"]}, "Bader_charges_and_volumes_in_HSE06": "Ag +0.94 e and 17.5 Å³", "elastic_dipole_eV": {"HSE06": [6.6, 6.1, 5.7, -3.2, 0.0, 0.0], "DD-r²SCAN": [5.9, 5.3, 4.5, -3.6, 0.0, 0.0], "r²SCAN": [4.0, 3.4, 3.0, -3.2, 0.0, 0.0], "HSEsol": [5.9, 5.1, 4.7, -3.4, 0.0, 0.0]}, "relaxation_volume_Å3": {"HSE06": 6.8, "DD-r²SCAN": 5.3, "r²SCAN": 3.7, "HSEsol": 5.3}, "relaxation_volume_with_the_Fermi_level_at_the_conduction_band_Å3": {"HSE06": 1.6, "DD-r²SCAN": 0.3, "r²SCAN": 0.4, "HSEsol": 0.6}, "slopes_of_the_formation_energy": {"meV_per_%_of_biaxial_strain": {"(0 0 1)": {"HSE06": -72, "DD-r²SCAN": -65, "r²SCAN": -44, "HSEsol": -63}}, "meV_per_%_of_strain_under_uniaxial_stress": {"[1 0 0]": {"HSE06": -24, "DD-r²SCAN": -23, "r²SCAN": -16, "HSEsol": -23}, "[1 1 0], [0 1 0]": {"HSE06": -18, "DD-r²SCAN": -15, "r²SCAN": -9, "HSEsol": -14}}}}], "levels": [{"transition": "(0/-1)", "above_the_valence_band_eV": {"HSE06": 0.72, "DD-r²SCAN": 1.2, "HSEsol": 0.6}, "growth_of_its_distance_from_the_valence_band_meV_per_GPa": {"HSE06": -10, "DD-r²SCAN": -10, "HSEsol": -9}, "growth_of_its_distance_from_the_conduction_band_meV_per_GPa": {"HSE06": 27, "DD-r²SCAN": 26, "HSEsol": 23}}, {"transition": "(-1/-2)", "above_the_valence_band_eV": {"HSE06": 1.21, "DD-r²SCAN": 1.53, "r²SCAN": 0.72, "HSEsol": 1.27}, "growth_of_its_distance_from_the_valence_band_meV_per_GPa": {"HSE06": 25, "DD-r²SCAN": 26, "r²SCAN": 20, "HSEsol": 25}, "growth_of_its_distance_from_the_conduction_band_meV_per_GPa": {"HSE06": -8, "DD-r²SCAN": -10, "r²SCAN": -10, "HSEsol": -10}}], "agreement_of_the_methods": "Each of the defect's volumes and slopes has 3 to 4 methods. Of the 17 that aren't close to zero, they differ on the sign of 1 (the volume of the charge -1 at the conduction band), and their range is a median 39% of the largest size. They agree on the order of the charges' volumes.", "series_in_HSE06": {"hydrostatic_pressure": {"volume_change_%": [-1.5, 0.0, 1.5], "pressure_GPa": [2.25, 0.0, -2.1], "band_gap_eV": [2.559, 2.524, 2.489], "charge_0": {"change_in_formation_energy_meV": [47, 0, -74], "mean_distance_from_Ag_to_its_2_nearest_O_Å": [1.93, 1.935, 1.941], "mean_distance_from_an_empty_site_of_Zn_to_its_neighbours_Å": [2.159, 2.216, 2.267]}, "charge_-1": {"change_in_formation_energy_meV": [24, 0, -50], "mean_distance_from_Ag_to_its_2_nearest_O_Å": [1.93, 1.935, 1.941], "mean_distance_from_an_empty_site_of_Zn_to_its_neighbours_Å": [2.211, 2.267, 2.319]}, "charge_-2": {"change_in_formation_energy_meV": [78, 0, -100], "mean_distance_from_Ag_to_its_2_nearest_O_Å": [2.021, 2.03, 2.038], "mean_distance_from_an_empty_site_of_Zn_to_its_neighbours_Å": [2.222, 2.269, 2.313]}, "(0/-1)_above_the_valence_band_eV": [0.696, 0.719, 0.743], "(-1/-2)_above_the_valence_band_eV": [1.265, 1.21, 1.161]}, "biaxial_strain_on_(0 0 1)": {"strain_%": [-2.0, -1.0, 0.0, 1.0, 2.0], "stress_GPa": [-4.88, -2.39, 0.0, 2.27, 4.43], "volume_change_per_unit_strain": 1.04, "band_gap_eV": [2.508, 2.519, 2.524, 2.523, 2.516], "rise_of_the_valence_top_beyond_its_mean_slope_meV": [2, 1, 0, 1, 3], "charge_0": {"change_in_formation_energy_meV": [53, 43, 0, -74, -177], "mean_distance_from_Ag_to_its_2_nearest_O_Å": [1.931, 1.932, 1.935, 1.939, 1.944], "mean_distance_from_an_empty_site_of_Zn_to_its_neighbours_Å": [2.14, 2.178, 2.216, 2.254, 2.29]}, "charge_-1": {"change_in_formation_energy_meV": [1, 19, 0, -54, -140], "mean_distance_from_Ag_to_its_2_nearest_O_Å": [1.93, 1.932, 1.935, 1.94, 1.945], "mean_distance_from_an_empty_site_of_Zn_to_its_neighbours_Å": [2.167, 2.216, 2.267, 2.319, 2.371]}, "charge_-2": {"change_in_formation_energy_meV": [80, 58, 0, -90, -209], "mean_distance_from_Ag_to_its_2_nearest_O_Å": [2.021, 2.025, 2.03, 2.035, 2.043], "mean_distance_from_an_empty_site_of_Zn_to_its_neighbours_Å": [2.181, 2.225, 2.269, 2.312, 2.352]}, "(0/-1)_above_the_valence_band_eV": [0.667, 0.695, 0.719, 0.74, 0.756], "(-1/-2)_above_the_valence_band_eV": [1.289, 1.249, 1.21, 1.174, 1.14]}, "uniaxial_stress_along_[1 0 0]_unless_another_is_named": {"strain_%": [-1.0, 0.0, 1.0], "stress_GPa": [-1.33, 0.0, 1.3], "volume_change_per_unit_strain": 0.29, "band_gap_eV": [2.506, 2.524, 2.507], "rise_of_the_valence_top_beyond_its_mean_slope_meV": [17, 0, 16], "charge_0": {"direction": ["[1 1 0]", null, "[1 0 0]"], "change_in_formation_energy_meV": [-1, 0, -45], "mean_distance_from_Ag_to_its_2_nearest_O_Å": [1.934, 1.935, 1.936], "mean_distance_from_an_empty_site_of_Zn_to_its_neighbours_Å": [2.205, 2.216, 2.226]}, "charge_-1": {"direction": ["[1 1 0]", null, "[1 0 0]"], "change_in_formation_energy_meV": [-25, 0, -55], "mean_distance_from_Ag_to_its_2_nearest_O_Å": [1.934, 1.935, 1.936], "mean_distance_from_an_empty_site_of_Zn_to_its_neighbours_Å": [2.25, 2.267, 2.28]}, "charge_-2": {"direction": ["[1 1 0]", null, "[1 0 0]"], "change_in_formation_energy_meV": [-19, 0, -62], "mean_distance_from_Ag_to_its_2_nearest_O_Å": [2.028, 2.03, 2.031], "mean_distance_from_an_empty_site_of_Zn_to_its_neighbours_Å": [2.257, 2.269, 2.282]}, "(0/-1)_above_the_valence_band_eV": [0.695, 0.719, 0.708], "(-1/-2)_above_the_valence_band_eV": [1.215, 1.21, 1.203]}}, "run_times": ["HSE06 relaxation and search for lower states of the perfect supercell, in the DFT code (300 atoms): 42 s on one H200.", "HSE06 relaxation and search for lower states, in the DFT code, 3 runs (299 atoms): 64 to 98 s each on one H100.", "HSE06 relaxations and searches for lower states under strain of the perfect supercell, in the DFT code, 4 runs (300 atoms): 83 to 149 s each on one H200.", "HSE06 relaxations and searches for lower states under strain, in the DFT code, 3 runs (299 atoms): 372 to 644 s each on one H100.", "DD-r²SCAN relaxation and search for lower states of the perfect supercell, in the DFT code (300 atoms): 66 s on one H200.", "DD-r²SCAN relaxation and search for lower states, in the DFT code, 3 runs (299 atoms): 92 to 136 s each on one H100.", "r²SCAN relaxation and search for lower states of the perfect supercell, in the DFT code (300 atoms): 86 s on 32 vCPUs (AMD EPYC).", "r²SCAN relaxation and search for lower states, in the DFT code, 3 runs (299 atoms): 348 to 533 s each on 32 vCPUs (AMD EPYC 9755).", "HSEsol relaxation and search for lower states of the perfect supercell, in the DFT code (300 atoms): 69 s on one H100.", "HSEsol relaxation and search for lower states, in the DFT code, 3 runs (299 atoms): 78 to 89 s each on one H100."]}